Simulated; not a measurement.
{"material": "C2/m Ni₃Sn₄(001) on P-4m2 Ga₂AsP(001) [zincblende (100)]", "family": "metals on semiconductors and insulators", "design": {"substrate": "Ga2AsP", "film": "Ni3Sn4", "fit": 1}, "method": "One abrupt interface between two stoichiometric slabs in vacuum, at 0 K, with the film strained to the substrate. Indices are on the axes of each space group's standard setting. Each crystal was relaxed beforehand in r²SCAN+rVV10 in VASP. The learned potential PET-MAD ranked its faces and endings, and with D3 chose the arrangement, and but for magnetic metals and some other magnets set the film's thinning and inner displacements and each slab's far face, which DFT holds as they are. r²SCAN+rVV10 in our DFT code (PAW, 480 eV, dipole correction) relaxed up to 6 Å on each side of the interface, and the same atoms of each slab alone, for up to three pairs of endings. The values are those of the pair with the highest work of separation less the cost of its two cuts, which is the potential's less what the bare slabs gain in DFT. Band edges are those of the unstrained bulk crystals in HSE06, plus any spin–orbit shift from r²SCAN in VASP, lined up by the atoms' potentials in each slab's middle, and followed to the interface along any field there.", "check_against_measurements": {"summary": "The barriers were compared with published measurements on 249 pairs, whatever face was measured and with a pair's two barriers related by its measured gap, and were 0.45 eV off for electrons and 0.53 for holes (root mean square), with the largest misses on wide gaps. Their differences between two substrates under one metal beat predicting none, though for electrons only narrowly without the gaps of over 5 eV, but those between two metals on one substrate didn't: they were 0.44 eV off against 0.38, though 70% of those measured at 0.2 eV or more had the right sign. The works were compared with those of 62 pairs, mostly from liquid drops on ceramics or glass and then raised by 28% (the median by which the solid metals' calculated surface energies exceed their liquids' measured surface tensions), and were 0.76 J/m² too high on average, most of all on nitrides, SiC and diamond, and their differences were worse than predicting none (1.04 against 0.54 J/m²). The dipole is unchecked. Where two metals' barriers were calculated to differ by 0.65 eV or more, the measured difference was typically a third of that, so a ranking of metals is the calculation's, and may not hold in real contacts. The 25 electron barriers that were calculated at 0.6 eV or less, with 1.5 eV or more for holes, were 0.5 eV too low on average. About a fifth of the library was added after this comparison: most of its magnets, ordered alloys and semimetals, every crystal of over 24 atoms, and those with Pr, Nd or a noble gas. Eleven electron barriers with those metals, seven of them Cr's, were then 0.77 eV off, or 0.43 without Cr on BN, which was 2.2 eV too low. Three more were stopped unfinished.", "properties": {"electron barrier": {"bar": "missed, with an error in a change of substrate of 0.63 eV, against a bar of 0.40 and 1.31 for predicting no change", "least_change_taken_as_resolved": "0.65 eV"}, "hole barrier": {"bar": "missed, with an error in a change of substrate of 0.80 eV, against a bar of 0.40 and 1.71 for predicting no change", "least_change_taken_as_resolved": "0.8 eV"}}, "failed": {"a barrier's change between two metals on one substrate": "an error of 0.44 eV, against a bar of 0.40 and 0.38 for predicting no change", "work of separation": "an error in a change of 1.04 J/m², against a bar of 0.45 and 0.54 for predicting no change"}}, "warnings": ["Under this face, Ga₂AsP's ordered cell has planes with unlike shares of As and P, where a random alloy's are alike. So its bare levels and the values belong to this ordering and ending, and needn't be the alloy's.", "Ga₂AsP is a small ordered cell, which stands for a crystal whose mixed atoms are usually disordered. Its gap and band edges may differ from a random one's by a few tenths of an eV.", "Nothing tests how far the two crystals would react in time, or whether this interface could be grown. Other faces, endings or oxygen contents can give very different values."], "caution": "Some of these results are doubtful; see the notes after them.", "substrate": {"formula": "Ga2AsP", "space_group": "P-4m2", "lattice_lengths_A": [3.912, 3.912, 5.561], "face": "(001)", "cells_in_the_ending": 2, "outer_planes_before_relaxing": "Ga, P₂ at 1.3 Å, Ga₂ at 2.7 Å", "on_the_relaxed_bare_face": "each element's outermost atom lies at a depth of 0.0 Å for Ga, 0.2 Å for P and 3.1 Å for As", "hse06_gap_eV": 1.76, "r2scan_rvv10_gap_without_spin_orbit_coupling_eV": 1.45, "spin_orbit_coupling_included": true, "bare_ionisation_energy_eV": 5.08, "bare_electron_affinity_eV": 3.32}, "film": {"formula": "Ni3Sn4", "space_group": "C2/m", "lattice_lengths_A": [12.135, 4.041, 5.201], "face": "(001)", "cells_in_the_ending": 1, "outer_planes_before_relaxing": "NiSn, Sn at 0.7 Å, Ni at 1.7 Å, Sn at 2.6 Å", "on_the_relaxed_bare_face": "each element's outermost atom lies at a depth of 0.0 Å for Sn and 0.2 Å for Ni", "note": "The lattice lengths are the unstrained crystal's, and the bare levels the strained film's.", "bare_work_function_eV": 4.46}, "fit": "4 cells of Ni₃Sn₄(001) on 6 of Ga₂AsP(001), with [010] along [010], in 91.8 Å² and 180 atoms; the film is strained by −3.2% and −3.3% in the plane and +3.4% along its normal", "values": {"electron_barrier_eV": 1.27, "hole_barrier_eV": 0.49, "work_of_separation_J_per_m2": 1.34, "shortest_distance_across_A": 2.29, "interface_dipole_eV": -0.13}, "standard_errors": {}, "definitions": {"electron_barrier_eV": "The substrate's conduction edge less the Fermi level.", "hole_barrier_eV": "The Fermi level less the substrate's valence edge.", "work_of_separation_J_per_m2": "The energy to part the interface into two relaxed slabs, with the film still strained.", "shortest_distance_across_A": "The shortest distance between an atom of the substrate and one of the film.", "interface_dipole_eV": "How far joining raises the film's levels against the substrate's, from where a common vacuum level puts them."}, "search": ["the learned potential PET-MAD, with D3's dispersion, relaxed 32 placings of 2 pairs of endings, and has a work of separation of 1.36 J/m² for this one", "Ga₂AsP(001) is made neutral by a partly filled outer plane, and ends, before relaxing and in 2 cells of its face, in Ga, P₂ at 1.3 Å, Ga₂ at 2.7 Å", "Ni₃Sn₄ ends, before relaxing and in one cell of its face, in NiSn, Sn at 0.7 Å, Ni at 1.7 Å, Sn at 2.6 Å", "Ga₂AsP's indices are on its ordered cell's axes, and its (001) is the (100) face of its parent zincblende"], "other_endings": ["in the same DFT with Ga₂AsP ending in Ga, As₂ at 1.4 Å, Ga₂ at 2.9 Å, which ranks 0.09 J/m² behind: electron barrier 1.29 eV, hole barrier 0.47 eV, dipole +0.00 eV and work of separation 1.25 J/m², with a bare ionisation energy of 4.93 eV for Ga₂AsP and Ni–Ga nearest across (its joined cell's furthest atom, of Ga, moved 1.19 Å)"], "bonding": "shortest distance across 2.29 Å (Ni–P, the film's atom first); contacts within 1.17 times their covalent radii and 0.7 Å of both atoms' shortest: Ni–P 2.2 per nm² at 2.29 Å, Ni–Ga 4.4 per nm² at 2.32–2.54 Å, Sn–P 3.3 per nm² at 2.62–2.75 Å, Sn–Ga 7.6 per nm² at 2.74–2.96 Å", "structure": {"cell_A": [[0.0, 7.824, 0.0], [-11.737, -3.912, 0.0], [0.0, 0.0, 50.4]], "symbols": "Ga As As Ga Ga P P Ga Ga As As Ga Ga P P Ga Ga As As Ga Ga P P Ga Ga As As Ga Ga P P Ga Ga As As Ga Ga P P Ga Ga As As Ga Ga P P Ga Ga As As Ga Ga P P Ga Ga As As Ga Ga P P Ga Ga As As Ga Ga P P Ga Ga As As Ga Ga P P Ga Ga As As Ga Ga P P Ga Ga As As Ga Ga P P Ga Ni Sn Sn Ni Sn Sn Ni Ni Sn Sn Ni Sn Sn Ni Ni Sn Sn Ni Sn Sn Ni Ni Sn Sn Ni Sn Sn Ni Ni Sn Sn Ni Sn Sn Ni Ni Sn Sn Ni Sn Sn Ni Ni Sn Sn Ni Sn Sn Ni Ni Sn Sn Ni Sn Sn Ni Ni Sn Sn Ni Sn Sn Ni Ni Sn Sn Ni Sn Sn Ni Ni Sn Sn Ni Sn Sn Ni Ni Sn Sn Ni Sn Sn Ni", "substrate_atoms": 96, "positions_from_the_learned_potential_A": [[-9.78, 3.92, 7.3], [-8.15, 0.0, 7.42], [-7.5, 3.92, 7.42], [-7.82, -1.95, 8.95], [-7.83, 1.96, 8.95], [-5.87, 1.95, 10.32], [-5.87, -1.95, 10.32], [-5.87, 3.91, 11.65], [-9.78, 3.91, 11.65], [-7.82, 0.0, 13.09], [-7.82, 3.91, 13.09], [-7.82, -1.96, 14.53], [-7.82, 1.96, 14.53], [-5.87, 1.96, 15.87], [-5.87, -1.96, 15.87], [-5.87, 3.91, 17.22], [-9.78, 3.91, 17.22], [-7.82, 0.0, 18.65], [-7.82, 3.91, 18.65], [-7.82, -1.96, 20.09], [-7.82, 1.96, 20.09], [-5.87, 1.96, 21.43], [-5.87, -1.96, 21.43], [-5.86, 3.91, 22.77], [-9.79, 3.91, 22.77], [-7.86, 0.01, 24.24], [-7.82, 3.93, 24.19], [-7.86, -1.98, 25.67], [-7.87, 2.01, 25.67], [-5.88, 1.83, 26.94], [-5.86, -1.76, 26.91], [-5.12, 3.95, 27.56], [-1.96, 3.92, 7.3], [-0.32, 0.0, 7.42], [-11.42, 0.01, 7.42], [-11.74, 1.96, 8.95], [-0.0, 1.96, 8.95], [-9.78, -1.96, 10.32], [-9.78, 1.96, 10.32], [-9.78, 0.0, 11.65], [-1.96, 3.91, 11.65], [0.0, 0.0, 13.09], [0.0, 3.91, 13.09], [0.0, 5.87, 14.53], [0.0, 1.96, 14.53], [-9.78, -1.96, 15.87], [-9.78, 1.96, 15.87], [-9.78, 0.0, 17.22], [-1.96, 3.91, 17.22], [0.0, 0.0, 18.65], [0.0, 3.91, 18.65], [0.0, 5.87, 20.09], [0.0, 1.96, 20.09], [-9.78, -1.96, 21.43], [-9.78, 1.96, 21.43], [-9.78, -0.0, 22.78], [-1.94, 3.91, 22.8], [-0.0, 0.0, 24.21], [-11.71, 0.0, 24.23], [-0.03, 5.89, 25.67], [-11.72, -1.97, 25.66], [-9.78, -2.17, 27.07], [-9.79, 2.21, 27.06], [-9.78, 0.03, 27.7], [-5.87, 0.0, 7.3], [-4.23, 3.92, 7.42], [-3.59, 0.01, 7.42], [-3.91, 1.96, 8.95], [-3.91, 5.87, 8.95], [-1.96, 5.86, 10.32], [-1.95, 1.96, 10.32], [-1.96, -0.0, 11.65], [-5.87, 0.0, 11.65], [-3.91, 3.91, 13.09], [-3.91, -0.0, 13.09], [-3.91, 1.96, 14.53], [-3.91, 5.87, 14.53], [-1.96, 5.87, 15.87], [-1.96, 1.96, 15.87], [-1.96, -0.0, 17.22], [-5.87, 0.0, 17.22], [-3.91, 3.91, 18.65], [-3.91, -0.0, 18.65], [-3.91, 1.96, 20.09], [-3.91, 5.87, 20.09], [-1.96, 5.87, 21.43], [-1.96, 1.96, 21.43], [-1.93, 0.0, 22.76], [-5.9, -0.0, 22.79], [-3.92, 3.89, 24.2], [-3.9, -0.01, 24.15], [-3.87, 1.9, 25.61], [-3.8, 5.89, 25.61], [-1.93, 5.57, 27.0], [-1.95, 1.96, 26.96], [-2.14, -0.15, 27.91], [-11.35, 2.03, 42.93], [-9.71, 3.99, 43.1], [-7.05, 2.03, 42.57], [-9.28, 2.03, 41.45], [-11.58, 2.03, 40.44], [-8.9, 3.98, 39.88], [-7.22, 2.03, 39.72], [-6.89, 3.99, 38.04], [-11.06, 3.99, 37.92], [-8.38, 2.03, 37.27], [-10.65, 2.01, 36.3], [-7.04, 3.96, 35.33], [-10.23, 3.95, 34.67], [-8.53, 2.0, 34.55], [-8.24, 3.97, 32.82], [-6.55, 2.01, 32.75], [-9.69, 2.01, 32.02], [-0.24, 5.91, 31.13], [-8.37, 3.96, 30.0], [-11.58, 3.94, 29.42], [-9.88, 1.99, 29.34], [-11.35, -1.88, 42.93], [-9.71, 0.07, 43.1], [-7.05, -1.88, 42.57], [-9.28, -1.89, 41.45], [-11.58, -1.88, 40.44], [-8.9, 0.07, 39.88], [-7.22, -1.88, 39.72], [-6.89, 0.08, 38.04], [-11.06, 0.07, 37.92], [-8.38, -1.88, 37.27], [-10.65, -1.9, 36.3], [-7.04, 0.04, 35.33], [-10.23, 0.04, 34.67], [-8.53, -1.92, 34.55], [-8.24, 0.03, 32.84], [-6.54, -1.92, 32.74], [-9.74, -1.92, 32.0], [-0.33, 2.0, 31.06], [-8.3, 0.03, 30.15], [-11.7, 0.08, 29.59], [-9.9, -1.92, 29.34], [-5.48, 3.98, 42.93], [-3.84, 5.94, 43.1], [-1.18, 3.99, 42.57], [-3.41, 3.98, 41.45], [-5.72, 3.99, 40.44], [-3.03, 5.94, 39.88], [-1.36, 3.99, 39.72], [-1.02, 5.94, 38.04], [-5.19, 5.94, 37.92], [-2.51, 3.98, 37.27], [-4.78, 3.97, 36.3], [-1.17, 5.91, 35.33], [-4.36, 5.91, 34.67], [-2.66, 3.95, 34.55], [-2.3, 5.91, 32.92], [-0.64, 3.94, 32.72], [-3.84, 3.91, 32.2], [-6.18, 3.96, 31.11], [-2.5, 5.79, 30.1], [-5.62, -1.78, 29.52], [-4.18, 3.98, 29.69], [-5.48, 0.07, 42.93], [-3.84, 2.03, 43.1], [-1.18, 0.07, 42.57], [-3.41, 0.07, 41.45], [-5.72, 0.07, 40.44], [-3.03, 2.03, 39.88], [-1.36, 0.07, 39.72], [-1.02, 2.03, 38.04], [-5.19, 2.03, 37.92], [-2.51, 0.07, 37.27], [-4.78, 0.05, 36.3], [-1.17, 2.0, 35.33], [-4.36, 2.0, 34.67], [-2.66, 0.04, 34.55], [-2.28, 2.0, 32.97], [-0.63, 0.06, 32.68], [-3.75, 0.08, 32.17], [-6.06, 0.05, 31.17], [-2.44, 2.22, 29.61], [-5.6, 1.89, 29.55], [-3.84, 0.06, 29.67]], "relaxed_positions_A": [[-9.78, 3.92, 7.3], [-8.15, 0.0, 7.42], [-7.5, 3.92, 7.42], [-7.82, -1.95, 8.95], [-7.83, 1.96, 8.95], [-5.87, 1.95, 10.32], [-5.87, -1.95, 10.32], [-5.87, 3.91, 11.65], [-9.78, 3.91, 11.65], [-7.82, 0.0, 13.09], [-7.82, 3.91, 13.09], [-7.82, -1.96, 14.53], [-7.82, 1.96, 14.53], [-5.87, 1.96, 15.87], [-5.87, -1.96, 15.87], [-5.87, 3.91, 17.22], [-9.78, 3.91, 17.22], [-7.82, 0.0, 18.65], [-7.82, 3.91, 18.65], [-7.82, -1.96, 20.09], [-7.82, 1.96, 20.09], [-5.87, 1.96, 21.43], [-5.87, -1.96, 21.43], [-5.87, 3.91, 22.77], [-9.79, 3.91, 22.78], [-7.87, 0.02, 24.25], [-7.82, 3.93, 24.21], [-7.86, -1.96, 25.69], [-7.88, 2.01, 25.68], [-5.89, 1.84, 26.95], [-5.86, -1.76, 26.94], [-5.09, 3.95, 27.59], [-1.96, 3.92, 7.3], [-0.32, 0.0, 7.42], [-11.42, 0.01, 7.42], [-11.74, 1.96, 8.95], [-0.0, 1.96, 8.95], [-9.78, -1.96, 10.32], [-9.78, 1.96, 10.32], [-9.78, 0.0, 11.65], [-1.96, 3.91, 11.65], [0.0, 0.0, 13.09], [0.0, 3.91, 13.09], [0.0, 5.87, 14.53], [0.0, 1.96, 14.53], [-9.78, -1.96, 15.87], [-9.78, 1.96, 15.87], [-9.78, 0.0, 17.22], [-1.96, 3.91, 17.22], [0.0, 0.0, 18.65], [0.0, 3.91, 18.65], [0.0, 5.87, 20.09], [0.0, 1.96, 20.09], [-9.78, -1.96, 21.43], [-9.78, 1.96, 21.43], [-9.79, -0.0, 22.77], [-1.94, 3.91, 22.8], [-0.0, 0.0, 24.21], [-11.71, 0.0, 24.23], [-0.02, 5.89, 25.67], [-11.72, -1.97, 25.67], [-9.79, -2.17, 27.09], [-9.81, 2.24, 27.07], [-9.74, 0.04, 27.73], [-5.87, 0.0, 7.3], [-4.23, 3.92, 7.42], [-3.59, 0.01, 7.42], [-3.91, 1.96, 8.95], [-3.91, 5.87, 8.95], [-1.96, 5.86, 10.32], [-1.95, 1.96, 10.32], [-1.96, 0.0, 11.65], [-5.87, 0.0, 11.65], [-3.91, 3.91, 13.09], [-3.91, 0.0, 13.09], [-3.91, 1.96, 14.53], [-3.91, 5.87, 14.53], [-1.96, 5.87, 15.87], [-1.96, 1.96, 15.87], [-1.96, 0.0, 17.22], [-5.87, 0.0, 17.22], [-3.91, 3.91, 18.65], [-3.91, 0.0, 18.65], [-3.91, 1.96, 20.09], [-3.91, 5.87, 20.09], [-1.96, 5.87, 21.43], [-1.96, 1.96, 21.43], [-1.93, 0.0, 22.75], [-5.91, -0.0, 22.79], [-3.93, 3.9, 24.22], [-3.9, -0.02, 24.16], [-3.87, 1.9, 25.63], [-3.79, 5.89, 25.64], [-1.91, 5.53, 27.01], [-1.95, 1.97, 26.98], [-2.14, -0.16, 27.92], [-11.35, 2.03, 42.96], [-9.71, 3.98, 43.13], [-7.06, 2.03, 42.6], [-9.28, 2.03, 41.48], [-11.59, 2.03, 40.47], [-8.9, 3.98, 39.91], [-7.23, 2.03, 39.75], [-6.9, 3.99, 38.07], [-11.06, 3.98, 37.95], [-8.38, 2.03, 37.3], [-10.65, 2.01, 36.33], [-7.04, 3.96, 35.36], [-10.23, 3.95, 34.7], [-8.53, 1.99, 34.58], [-8.21, 3.97, 32.83], [-6.54, 2.01, 32.77], [-9.66, 2.01, 32.04], [-0.23, 5.93, 31.15], [-8.37, 3.96, 29.99], [-11.58, 3.94, 29.44], [-9.91, 1.98, 29.35], [-11.35, -1.89, 42.96], [-9.71, 0.07, 43.13], [-7.06, -1.88, 42.6], [-9.28, -1.89, 41.48], [-11.59, -1.88, 40.47], [-8.9, 0.07, 39.91], [-7.23, -1.88, 39.75], [-6.9, 0.08, 38.07], [-11.06, 0.07, 37.95], [-8.38, -1.89, 37.3], [-10.65, -1.9, 36.33], [-7.04, 0.04, 35.36], [-10.23, 0.04, 34.7], [-8.53, -1.92, 34.58], [-8.2, 0.03, 32.87], [-6.52, -1.92, 32.75], [-9.72, -1.92, 32.02], [-0.32, 2.0, 31.08], [-8.31, 0.04, 30.19], [-11.78, 0.1, 29.56], [-9.93, -1.88, 29.35], [-5.48, 3.98, 42.96], [-3.84, 5.94, 43.13], [-1.19, 3.99, 42.6], [-3.41, 3.98, 41.48], [-5.72, 3.99, 40.47], [-3.04, 5.94, 39.91], [-1.36, 3.98, 39.75], [-1.03, 5.94, 38.07], [-5.2, 5.94, 37.95], [-2.52, 3.98, 37.3], [-4.78, 3.97, 36.33], [-1.17, 5.91, 35.36], [-4.36, 5.91, 34.7], [-2.66, 3.95, 34.58], [-2.28, 5.91, 32.93], [-0.59, 3.95, 32.74], [-3.82, 3.9, 32.2], [-6.18, 3.96, 31.14], [-2.52, 5.81, 30.2], [-5.66, -1.81, 29.56], [-4.17, 3.99, 29.72], [-5.48, 0.07, 42.96], [-3.84, 2.03, 43.13], [-1.19, 0.07, 42.6], [-3.41, 0.07, 41.48], [-5.72, 0.07, 40.47], [-3.04, 2.03, 39.91], [-1.36, 0.07, 39.75], [-1.03, 2.03, 38.07], [-5.2, 2.03, 37.95], [-2.52, 0.07, 37.3], [-4.78, 0.05, 36.33], [-1.17, 2.0, 35.36], [-4.36, 2.0, 34.7], [-2.66, 0.04, 34.58], [-2.24, 2.02, 32.97], [-0.61, 0.06, 32.71], [-3.73, 0.1, 32.19], [-6.04, 0.06, 31.17], [-2.46, 2.19, 29.67], [-5.62, 1.92, 29.57], [-3.86, 0.05, 29.67]], "largest_force_eV_per_A": 0.018}, "notes_on_the_results": {"known_limit": "Against measurements of liquid metals on crystals with a gap, this method's works of separation did worse than predicting no change. They are those of ideal, clean faces, and can be many times the measured ones, above all on diamond, SiC and nitrides. ", "warnings": ["Ga₂AsP's bare levels, and so the dipole, are those of its partly filled plane, and may be far from a real surface's. So may the line-up, where the crystals hardly bond."]}, "run_times": ["structure search with the learned potential PET-MAD and D3 (180 atoms): 539 s on 16 vCPUs (AMD EPYC).", "r²SCAN+rVV10 potentials and edges of a bulk crystal in our DFT code (4 atoms): 7 s on 16 vCPUs (Intel Xeon).", "HSE06 band edges of a bulk crystal in our DFT code (4 atoms): 6 s on 16 vCPUs (AMD EPYC).", "r²SCAN+rVV10 relaxation of a slab in our DFT code, 5 runs (84 to 180 atoms): 75 to 817 s each on 16 vCPUs (AMD EPYC, Intel Xeon).", "r²SCAN+rVV10 single point of a slab in our DFT code, 2 runs (180 atoms): 410 to 482 s each on 60 vCPUs (Intel Xeon).", "r²SCAN+rVV10 single point of a slab in our DFT code, 3 runs (84 to 96 atoms): 140 to 186 s each on 16 vCPUs (AMD EPYC, Intel Xeon)."]}